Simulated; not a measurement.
{"title": "On bare monoclinic ZrO₂(-111), one Zr atom takes 3 hfac", "sort": "removal by an acid", "series": [{"series": "On oxides, a metal atom takes 3 hfac", "what_changes": "the surface", "here": "bare monoclinic ZrO₂(-111)"}, {"series": "On bare monoclinic ZrO₂(-111), one Zr atom takes 3 of an anionic ligand", "what_changes": "the ligand", "here": "hfac"}, {"series": "On bare monoclinic ZrO₂(-111), one Zr atom takes one hfac after another", "what_changes": "their number", "here": 3}], "method": "The structures were to be converged with r²SCAN+rVV10 on a slab, in the DFT code, after any search for them with a learned potential.", "no_result": "In 144 relaxations, from the site as it was prepared, the potential found no minimum for the Zr atom with 3 hfac on it, or for a state on the way to it. Most often a ligand was no longer bonded to the reacting atom.", "run_times": ["r²SCAN+rVV10 relaxation, with the learned potential PET-MAD choosing the steps, 5 runs (108 to 138 atoms): 32 to 374 s each on 16 vCPUs (AMD EPYC, Intel Xeon).", "r²SCAN+rVV10 single point, with a search for lower electronic states, 5 runs (108 to 138 atoms): 66 to 309 s each on 16 vCPUs (AMD EPYC, Intel Xeon).", "search for low forms with the learned potential PET-MAD and D3(BJ), 4 runs (108 to 138 atoms): 1,598 to 2,454 s each on 16 vCPUs (AMD EPYC, Intel Xeon).", "search for low forms with the learned potential PET-MAD and D3(BJ), 3 runs (108 to 138 atoms): 1,792 to 2,483 s each on 32 vCPUs (AMD EPYC, Intel Xeon).", "rev-vdW-DF2 single point, with a search for lower electronic states, 2 runs (108 to 138 atoms): 32 to 48 s each on 16 vCPUs (AMD EPYC).", "RPBE single point, with a search for lower electronic states, 2 runs (108 to 138 atoms): 24 to 75 s each on 16 vCPUs (AMD EPYC, Intel Xeon).", "HSE06-D3(BJ) single point, with a search for lower electronic states, 2 runs (108 to 138 atoms): 18 to 20 s each on one H200.", "ωB97M-V single point, with a search for lower electronic states, 2 runs (108 to 138 atoms): 36 to 44 s each on one H200.", "search for a molecule's low forms with the learned potential OrbMol-v2 (15 atoms): 82 s on 8 vCPUs (AMD EPYC).", "r²SCAN+rVV10 relaxation of a molecule in the DFT code, with the learned potential OrbMol-v2 choosing the steps (15 atoms): 27 s on 16 vCPUs (AMD EPYC).", "r²SCAN+rVV10 single point of a molecule in the DFT code, with a search for lower electronic states (15 atoms): 29 s on 16 vCPUs (AMD EPYC).", "rev-vdW-DF2 single point of a molecule in the DFT code, with a search for lower electronic states (15 atoms): 20 s on 16 vCPUs (AMD EPYC).", "RPBE single point of a molecule in the DFT code, with a search for lower electronic states (15 atoms): 13 s on 16 vCPUs (AMD EPYC).", "HSE06-D3(BJ) single point of a molecule in the DFT code, with a search for lower electronic states (15 atoms): 19 s on one H200.", "ωB97M-V single point of a molecule in the DFT code, with a search for lower electronic states (15 atoms): 22 s on one H200."]}